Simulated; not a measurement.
{"material": "R3m BaTiO₃(11-20) on I4/mmm Bi₂O₂Se(103)", "family": "junctions of semiconductors and insulators", "design": {"substrate": "Bi2O2Se", "film": "BaTiO3 R3m", "fit": 1}, "method": "One abrupt interface between two stoichiometric slabs in vacuum, at 0 K, with the film strained to the substrate. Indices are on the axes of each space group's standard setting. Each crystal was relaxed beforehand in r²SCAN+rVV10 in VASP. The learned potential PET-MAD ranked its faces and endings, and with D3 chose the arrangement, and but for magnetic metals and some other magnets set the film's thinning and inner displacements and each slab's far face, which DFT holds as they are. r²SCAN+rVV10 in our DFT code (PAW, 480 eV, dipole correction) relaxed up to 6 Å on each side of the interface, and the same atoms of each slab alone, for up to three pairs of endings. The values are those of the pair with the highest work of separation less the cost of its two cuts, which is the potential's less what the bare slabs gain in DFT. Band edges are those of the unstrained bulk crystals in HSE06, plus any spin–orbit shift, lined up by the atoms' potentials in each slab's middle, and followed to the interface along any field there. The spin–orbit shifts of Bi₂O₂Se are HSE06's own, on that build. They're how far the whole zone's edges move, against the mean potential, when the coupling is turned on. The spin–orbit shifts of BaTiO₃ are from r²SCAN in VASP.", "check_against_measurements": {"summary": "The valence offsets were compared with published measurements on 103 pairs, whatever face was measured, and the conduction offsets on 40, many of them derived from measured gaps. They were 0.91 and 0.93 eV off (root mean square). Half of the valence offsets were within 0.38 eV, but 19 missed by over 1 eV, and the worst by 3.9 eV. Sorted afterwards, those with a face that is said to be made neutral by a partly filled plane, or with a warning of a field, did no better than predicting no change, and those with a gap of over 6 eV were about 1.2 eV off. The work and the dipole are unchecked. About a fifth of the library was added after this comparison: most of its magnets, ordered alloys and semimetals, every crystal of over 24 atoms, and those with Pr, Nd or a noble gas.", "properties": {"valence offset": {"bar": "missed, with a mean error in a change of 0.92 eV, against a bar of 0.35 and 1.76 for predicting no change", "least_change_taken_as_resolved": "0.95 eV"}, "conduction offset": {"bar": "missed, with a mean error in a change of 0.70 eV, against a bar of 0.35 and 1.42 for predicting no change", "least_change_taken_as_resolved": "0.95 eV"}}}, "known_limit": "Our DFT code often warns that a k-mesh, which is shifted off Γ, lacks the crystal's symmetry. For 107 bulk crystals with that warning, the HSE06 gaps were within 0.1 eV of VASP's. Its effect on the slabs is untested.", "warnings": ["Nothing tests how far the two crystals would react in time, or whether this interface could be grown. Other faces, endings or oxygen contents can give very different values."], "caution": "Some of these results are doubtful; see the notes after them.", "substrate": {"formula": "Bi2O2Se", "space_group": "I4/mmm", "lattice_lengths_A": [3.884, 3.884, 12.224], "face": "(103)", "cells_in_the_ending": 1, "outer_planes_before_relaxing": "O, BiSe at 0.6 Å, Bi at 0.9 Å, O at 1.4 Å", "on_the_relaxed_bare_face": "each element's outermost atom lies at a depth of 0.0 Å for O, 0.6 Å for Bi and 0.8 Å for Se", "hse06_gap_eV": 0.86, "r2scan_rvv10_gap_without_spin_orbit_coupling_eV": 0.85, "spin_orbit_coupling_included": true, "bare_ionisation_energy_eV": 5.48, "bare_electron_affinity_eV": 4.62}, "film": {"formula": "BaTiO3", "space_group": "R3m", "lattice_lengths_A": [5.654, 5.654, 6.944], "face": "(11-20)", "cells_in_the_ending": 1, "outer_planes_before_relaxing": "O, BaTiO at 1.4 Å, O₂ at 2.8 Å (the cut goes through a plane of O₂, and leaves it partly filled, with O)", "on_the_relaxed_bare_face": "each element's outermost atom lies at a depth of 0.0 Å for O, 1.1 Å for Ba and 1.2 Å for Ti", "note": "The lattice lengths are the unstrained crystal's, and the bare levels the strained film's.", "hse06_gap_eV": 3.67, "r2scan_rvv10_gap_without_spin_orbit_coupling_eV": 2.6, "spin_orbit_coupling_included": true, "bare_ionisation_energy_eV": 7.15, "bare_electron_affinity_eV": 3.49}, "fit": "3 cells of BaTiO₃(11-20) on 2 of Bi₂O₂Se(103), with [1-10-1] along [010], in 65.6 Å² and 185 atoms; the film is strained by −0.6% and −2.9% in the plane and +1.8% along its normal", "values": {"valence_offset_eV": -1.82, "conduction_offset_eV": 0.99, "work_of_separation_J_per_m2": 1.18, "shortest_distance_across_A": 1.85, "interface_dipole_eV": -0.14, "alignment": "straddling (type I), with the lower conduction edge in Bi₂O₂Se and the higher valence edge in Bi₂O₂Se"}, "standard_errors": {}, "definitions": {"valence_offset_eV": "The film's valence edge less the substrate's.", "conduction_offset_eV": "The film's conduction edge less the substrate's.", "work_of_separation_J_per_m2": "The energy to part the interface into two relaxed slabs, with the film still strained.", "shortest_distance_across_A": "The shortest distance between an atom of the substrate and one of the film.", "interface_dipole_eV": "How far joining raises the film's levels against the substrate's, from where a common vacuum level puts them."}, "search": ["the learned potential PET-MAD, with D3's dispersion, relaxed 32 placings, and has a work of separation of 1.18 J/m² for this one", "Bi₂O₂Se ends, before relaxing and in one cell of its face, in O, BiSe at 0.6 Å, Bi at 0.9 Å, O at 1.4 Å", "BaTiO₃ ends, before relaxing and in one cell of its face, in O, BaTiO at 1.4 Å, O₂ at 2.8 Å (the cut goes through a plane of O₂, and leaves it partly filled, with O)"], "other_endings": [], "bonding": "shortest distance across 1.85 Å (Ti–O, the film's atom first); contacts within 1.17 times their covalent radii and 0.7 Å of both atoms' shortest: Ti–O 1.5 per nm² at 1.85 Å, O–Bi 3.0 per nm² at 2.17–2.32 Å, Ba–O 1.5 per nm² at 2.73 Å, Ba–Se 3.0 per nm² at 3.34–3.66 Å", "structure": {"cell_A": [[3.884, 0.0, 0.0], [0.0, 16.889, 0.0], [0.0, 0.0, 56.0]], "symbols": "O Bi Se Bi O O Bi Se Bi O O Bi Se Bi O O Bi Se Bi O O Bi Se Bi O O Bi Se Bi O O Bi Se Bi O O Bi Se Bi O O Bi Se Bi O O Bi Se Bi O O Bi Se Bi O O Bi Se Bi O O Bi Se Bi O O Bi Se Bi O O Bi Se Bi O O Bi Se Bi O O Ba Ti O O O Ba Ti O O O Ba Ti O O O Ba Ti O O O Ba Ti O O O Ba Ti O O O Ba Ti O O O Ba Ti O O O Ba Ti O O O Ba Ti O O O Ba Ti O O O Ba Ti O O O Ba Ti O O O Ba Ti O O O Ba Ti O O O Ba Ti O O O Ba Ti O O O Ba Ti O O O Ba Ti O O O Ba Ti O O O Ba Ti O O", "substrate_atoms": 80, "positions_from_the_learned_potential_A": [[1.91, 6.69, 6.84], [1.92, 4.45, 7.37], [3.87, 1.99, 7.63], [3.8, 7.52, 7.67], [3.86, 5.38, 8.18], [1.93, 4.14, 9.56], [1.94, 1.85, 9.97], [1.97, 7.63, 10.2], [3.87, 4.98, 10.52], [3.88, 2.8, 10.98], [1.94, 1.41, 12.35], [3.88, 7.6, 12.88], [1.94, 4.96, 13.05], [3.88, 2.32, 13.22], [3.88, 0.07, 13.75], [3.88, 7.17, 15.16], [3.88, 4.92, 15.7], [1.94, 2.28, 15.86], [1.94, 8.08, 16.03], [1.94, 5.83, 16.57], [3.88, 4.49, 17.97], [3.88, 2.24, 18.51], [3.88, 8.04, 18.67], [1.94, 5.4, 18.84], [1.94, 3.15, 19.38], [3.88, 1.81, 20.78], [1.94, 8.0, 21.32], [3.88, 5.36, 21.49], [1.94, 2.72, 21.65], [1.94, 0.47, 22.19], [1.96, 7.61, 23.6], [1.99, 5.31, 24.28], [3.88, 2.56, 24.21], [1.92, 0.11, 24.39], [0.03, 6.29, 24.94], [2.09, 4.8, 26.51], [3.66, 2.82, 27.17], [1.82, 0.85, 27.44], [3.78, 6.23, 27.27], [3.67, 2.82, 29.43], [3.86, 15.13, 6.84], [3.86, 12.89, 7.37], [1.93, 10.44, 7.63], [1.86, 15.97, 7.67], [1.92, 13.82, 8.18], [3.88, 12.58, 9.56], [3.88, 10.29, 9.97], [0.03, 16.08, 10.2], [1.93, 13.43, 10.52], [1.93, 11.24, 10.98], [3.88, 9.85, 12.35], [1.94, 16.04, 12.88], [3.88, 13.4, 13.05], [1.94, 10.76, 13.22], [1.94, 8.51, 13.75], [1.94, 15.61, 15.16], [1.94, 13.36, 15.7], [3.88, 10.72, 15.86], [3.88, 16.53, 16.03], [3.88, 14.27, 16.57], [1.94, 12.93, 17.97], [1.94, 10.68, 18.51], [1.94, 16.49, 18.67], [3.88, 13.85, 18.84], [3.88, 11.59, 19.38], [1.94, 10.25, 20.78], [3.88, 16.44, 21.32], [1.94, 13.81, 21.49], [3.88, 11.17, 21.65], [3.88, 8.91, 22.19], [3.87, 16.02, 23.62], [3.84, 13.79, 24.25], [1.94, 11.09, 24.32], [0.02, 8.58, 24.4], [1.91, 14.73, 25.09], [3.81, 13.45, 26.51], [3.77, 11.2, 27.27], [2.01, 8.36, 27.37], [1.96, 14.31, 27.43], [1.86, 12.19, 27.85], [3.67, 11.25, 49.16], [1.73, 12.64, 48.09], [3.67, 10.04, 47.91], [1.73, 9.63, 48.02], [3.67, 11.16, 46.49], [3.67, 8.28, 46.56], [1.73, 9.82, 45.07], [3.66, 7.11, 45.12], [1.73, 12.56, 45.11], [3.68, 8.33, 43.7], [3.67, 11.15, 43.64], [1.73, 12.66, 42.23], [3.65, 9.93, 42.23], [1.74, 9.75, 42.23], [3.68, 11.15, 40.82], [3.67, 8.33, 40.76], [1.73, 9.85, 39.35], [3.65, 7.12, 39.35], [1.74, 12.57, 39.35], [3.68, 8.33, 37.94], [3.67, 11.15, 37.88], [1.73, 12.66, 36.47], [3.65, 9.93, 36.47], [1.74, 9.75, 36.47], [3.68, 11.24, 35.05], [3.68, 8.43, 35.04], [1.73, 9.77, 33.68], [3.67, 6.99, 33.58], [1.75, 12.6, 33.57], [3.7, 8.35, 32.15], [3.69, 11.21, 32.18], [1.74, 12.55, 30.55], [3.66, 9.91, 30.94], [1.77, 9.66, 30.84], [3.74, 10.94, 29.42], [3.67, 16.88, 49.16], [1.73, 1.38, 48.09], [3.67, 15.67, 47.91], [1.73, 15.26, 48.02], [3.67, 16.79, 46.49], [3.67, 13.91, 46.56], [1.73, 15.45, 45.07], [3.66, 12.74, 45.12], [1.73, 1.3, 45.11], [3.68, 13.96, 43.7], [3.67, 16.77, 43.64], [1.73, 1.4, 42.23], [3.65, 15.56, 42.23], [1.74, 15.38, 42.23], [3.68, 16.78, 40.82], [3.67, 13.96, 40.76], [1.73, 15.48, 39.35], [3.65, 12.74, 39.35], [1.74, 1.31, 39.35], [3.68, 13.96, 37.94], [3.67, 16.77, 37.88], [1.73, 1.4, 36.47], [3.65, 15.56, 36.47], [1.74, 15.38, 36.47], [3.67, 16.76, 35.07], [3.68, 13.98, 34.97], [1.72, 15.5, 33.6], [3.64, 12.67, 33.68], [1.73, 1.3, 33.61], [3.68, 13.97, 32.12], [3.67, 16.85, 32.05], [1.73, 1.42, 30.73], [3.67, 15.28, 30.84], [1.72, 15.53, 30.69], [3.66, 14.3, 29.26], [3.67, 5.62, 49.16], [1.73, 7.01, 48.09], [3.67, 4.41, 47.91], [1.73, 4.0, 48.02], [3.67, 5.53, 46.49], [3.67, 2.65, 46.56], [1.73, 4.19, 45.07], [3.66, 1.48, 45.12], [1.73, 6.93, 45.11], [3.68, 2.7, 43.7], [3.67, 5.52, 43.64], [1.73, 7.03, 42.23], [3.65, 4.3, 42.23], [1.74, 4.12, 42.23], [3.68, 5.52, 40.82], [3.67, 2.7, 40.76], [1.73, 4.22, 39.35], [3.65, 1.49, 39.35], [1.74, 6.94, 39.35], [3.68, 2.7, 37.94], [3.67, 5.52, 37.88], [1.73, 7.03, 36.47], [3.65, 4.3, 36.47], [1.74, 4.12, 36.47], [3.68, 5.57, 35.09], [3.67, 2.72, 35.01], [1.73, 4.2, 33.6], [3.67, 1.48, 33.57], [1.74, 7.01, 33.66], [3.67, 2.72, 32.23], [3.67, 5.64, 32.28], [1.74, 6.95, 30.76], [3.68, 4.21, 30.62], [1.72, 4.2, 30.9], [3.65, 5.66, 29.5]], "relaxed_positions_A": [[1.91, 6.69, 6.84], [1.92, 4.45, 7.37], [3.87, 1.99, 7.63], [3.8, 7.52, 7.67], [3.86, 5.38, 8.18], [1.93, 4.14, 9.56], [1.94, 1.85, 9.97], [1.97, 7.63, 10.2], [3.87, 4.98, 10.52], [3.88, 2.8, 10.98], [1.94, 1.41, 12.35], [3.88, 7.6, 12.88], [1.94, 4.96, 13.05], [3.88, 2.32, 13.22], [3.88, 0.07, 13.75], [3.88, 7.17, 15.16], [3.88, 4.92, 15.7], [1.94, 2.28, 15.86], [1.94, 8.08, 16.03], [1.94, 5.83, 16.57], [3.88, 4.49, 17.97], [3.88, 2.24, 18.51], [3.88, 8.04, 18.67], [1.94, 5.4, 18.84], [1.94, 3.15, 19.38], [3.88, 1.81, 20.78], [1.94, 8.0, 21.32], [3.88, 5.36, 21.49], [1.94, 2.72, 21.65], [1.94, 0.47, 22.19], [1.96, 7.61, 23.61], [1.98, 5.32, 24.29], [3.88, 2.54, 24.24], [1.92, 0.12, 24.39], [0.03, 6.28, 24.96], [2.04, 4.82, 26.51], [3.65, 2.79, 27.2], [1.77, 0.81, 27.46], [3.82, 6.19, 27.27], [3.67, 2.81, 29.45], [3.86, 15.13, 6.84], [3.86, 12.89, 7.37], [1.93, 10.44, 7.63], [1.86, 15.97, 7.67], [1.92, 13.82, 8.18], [3.88, 12.58, 9.56], [3.88, 10.29, 9.97], [0.03, 16.08, 10.2], [1.93, 13.43, 10.52], [1.93, 11.24, 10.98], [3.88, 9.85, 12.35], [1.94, 16.04, 12.88], [3.88, 13.4, 13.05], [1.94, 10.76, 13.22], [1.94, 8.51, 13.75], [1.94, 15.61, 15.16], [1.94, 13.36, 15.7], [3.88, 10.72, 15.86], [3.88, 16.53, 16.03], [3.88, 14.27, 16.57], [1.94, 12.93, 17.97], [1.94, 10.68, 18.51], [1.94, 16.49, 18.67], [3.88, 13.85, 18.84], [3.88, 11.59, 19.38], [1.94, 10.25, 20.78], [3.88, 16.44, 21.32], [1.94, 13.81, 21.49], [3.88, 11.17, 21.65], [3.88, 8.91, 22.19], [3.87, 16.02, 23.62], [3.84, 13.79, 24.26], [1.94, 11.08, 24.32], [0.01, 8.58, 24.4], [1.91, 14.71, 25.1], [3.81, 13.45, 26.53], [3.78, 11.22, 27.29], [2.0, 8.32, 27.39], [1.95, 14.31, 27.43], [1.85, 12.19, 27.86], [3.68, 11.24, 49.18], [1.74, 12.63, 48.11], [3.68, 10.03, 47.93], [1.74, 9.63, 48.04], [3.68, 11.15, 46.51], [3.68, 8.28, 46.58], [1.73, 9.81, 45.09], [3.67, 7.1, 45.14], [1.74, 12.55, 45.13], [3.68, 8.32, 43.72], [3.68, 11.14, 43.66], [1.73, 12.66, 42.25], [3.66, 9.92, 42.25], [1.75, 9.74, 42.25], [3.68, 11.14, 40.84], [3.68, 8.32, 40.78], [1.73, 9.84, 39.37], [3.66, 7.11, 39.37], [1.75, 12.56, 39.37], [3.68, 8.32, 37.96], [3.68, 11.14, 37.9], [1.73, 12.66, 36.49], [3.66, 9.92, 36.49], [1.75, 9.74, 36.49], [3.68, 11.23, 35.07], [3.68, 8.43, 35.06], [1.74, 9.76, 33.69], [3.68, 7.0, 33.6], [1.75, 12.6, 33.59], [3.7, 8.35, 32.18], [3.69, 11.2, 32.2], [1.75, 12.56, 30.56], [3.67, 9.91, 30.96], [1.76, 9.67, 30.87], [3.74, 10.96, 29.44], [3.68, 16.87, 49.18], [1.74, 1.38, 48.11], [3.68, 15.66, 47.93], [1.74, 15.26, 48.04], [3.68, 16.78, 46.51], [3.68, 13.91, 46.58], [1.73, 15.44, 45.09], [3.67, 12.73, 45.14], [1.74, 1.3, 45.13], [3.68, 13.95, 43.72], [3.68, 16.77, 43.66], [1.73, 1.4, 42.25], [3.66, 15.55, 42.25], [1.75, 15.37, 42.25], [3.68, 16.77, 40.84], [3.68, 13.95, 40.78], [1.73, 15.47, 39.37], [3.66, 12.74, 39.37], [1.75, 1.3, 39.37], [3.68, 13.95, 37.96], [3.68, 16.77, 37.9], [1.73, 1.4, 36.49], [3.66, 15.55, 36.49], [1.75, 15.37, 36.49], [3.68, 16.76, 35.09], [3.68, 13.98, 34.99], [1.73, 15.5, 33.61], [3.65, 12.67, 33.7], [1.73, 1.3, 33.63], [3.69, 13.97, 32.14], [3.67, 16.85, 32.08], [1.73, 1.42, 30.75], [3.69, 15.28, 30.86], [1.73, 15.52, 30.73], [3.66, 14.29, 29.28], [3.68, 5.61, 49.18], [1.74, 7.0, 48.11], [3.68, 4.4, 47.93], [1.74, 4.0, 48.04], [3.68, 5.52, 46.51], [3.68, 2.65, 46.58], [1.73, 4.18, 45.09], [3.67, 1.47, 45.14], [1.74, 6.92, 45.13], [3.68, 2.7, 43.72], [3.68, 5.51, 43.66], [1.73, 7.03, 42.25], [3.66, 4.29, 42.25], [1.75, 4.12, 42.25], [3.68, 5.51, 40.84], [3.68, 2.69, 40.78], [1.73, 4.21, 39.37], [3.66, 1.48, 39.37], [1.75, 6.93, 39.37], [3.68, 2.7, 37.96], [3.68, 5.51, 37.9], [1.73, 7.03, 36.49], [3.66, 4.29, 36.49], [1.75, 4.12, 36.49], [3.68, 5.57, 35.12], [3.68, 2.71, 35.03], [1.73, 4.2, 33.62], [3.67, 1.47, 33.59], [1.74, 7.0, 33.68], [3.67, 2.72, 32.25], [3.68, 5.64, 32.3], [1.74, 6.96, 30.77], [3.67, 4.22, 30.65], [1.73, 4.2, 30.92], [3.66, 5.67, 29.53]], "largest_force_eV_per_A": 0.02}, "notes_on_the_results": {"warnings": ["In the slab of BaTiO₃, the elements' potentials have shifted from the bulk's by amounts that differ by 0.27 eV, and their mean places its edges.", "BaTiO₃'s bare levels, and so the dipole, are those of its partly filled plane, and may be far from a real surface's. So may the line-up, where the crystals hardly bond.", "The joined cell has rearranged, moving an atom of Se in Bi₂O₂Se by 2.3 Å and an atom of O in BaTiO₃ by 2.5 Å, and another search could end elsewhere.", "The crystals have begun to react or mix, and the values include that. These atoms have lost at least half of their shortest bonds to their own crystal, and are bonded to the other: 1 O of Bi₂O₂Se (from Bi to Ti).", "The comparison with measurements had no search of the whole zone, and took every spin–orbit shift from r²SCAN, so it doesn't test how the edges of Bi₂O₂Se are found here."]}, "run_times": ["structure search with the learned potential PET-MAD and D3 (185 atoms): 951 s on 16 vCPUs (AMD EPYC).", "r²SCAN+rVV10 potentials and edges of a bulk crystal in our DFT code, 2 runs (5 atoms): 5 to 8 s each on 16 vCPUs (AMD EPYC, Intel Xeon).", "HSE06 band edges of a bulk crystal in our DFT code, 2 runs (5 atoms): 6 s each on 16 vCPUs (AMD EPYC).", "r²SCAN+rVV10 relaxation of a slab in our DFT code, 3 runs (80 to 185 atoms): 98 to 1,191 s each on 16 vCPUs (AMD EPYC).", "r²SCAN+rVV10 single point of a slab in our DFT code, 3 runs (80 to 185 atoms): 90 to 531 s each on 16 vCPUs (AMD EPYC, Intel Xeon).", "HSE06 band edges of Bi₂O₂Se, at listed points and over the zone, in our DFT code (5 atoms): 14 s on 16 vCPUs (AMD EPYC).", "HSE06 band edges of Bi₂O₂Se over the zone, without and with spin–orbit coupling, each started from r²SCAN, in our DFT code (5 atoms): 34 s on 16 vCPUs (Intel Xeon).", "HSE06 band edges of BaTiO₃, at listed points and over the zone, in our DFT code (5 atoms): 9 s on 16 vCPUs (AMD EPYC)."]}